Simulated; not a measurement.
{"series": "Selective deposition: AlMe₂(OiPr) [isopropoxodimethylaluminium] on a layer of each inhibitor on bare Cu(111)", "what_changes": "the inhibitor", "about": "These values are gathered from the members' own records, and the series may have further members that aren't given here. A pair of members is compared in the methods that have both. The methods disagree on it if two put it in opposite orders, each by more than any stated margin, and it's otherwise too close to tell if one is within that margin. Signs are counted likewise. A percentage is null where the mean size is within the margin. Agreement between methods doesn't show that they're right.", "quantities": [{"quantity": "the whole precursor's adsorption energy on the full layer, in eV", "methods_and_checks": ["Plane-wave PAW DFT on slabs in the DFT code. Learned potentials proposed the structures, r²SCAN+rVV10 converged them, and any other method is a single point on those. Energies have no zero-point terms. Each member has the fastest of its searched reactions, by transition-state theory at 250 °C and 10 Pa, so the sort can change along the series. A product can fall back until its by-product leaves, or until a further step uses it up, which is assumed to take a second. An H atom that splits off an arriving molecule on a metal is assumed not to return. The layer is one packing in a small periodic cell, on an ideal slab, and a missing molecule repeats in every cell. A real layer has a range of gaps, and boundaries and dirt, and can spread aside to make room. A co-reactant can also change it, as by hydrolysing a silane's remaining ligands. So these numbers don't say whether a real film grows. No barrier in a layer has been checked against a measurement. Forty cases on layers were searched again, from another seed and with twice the effort. In r²SCAN+rVV10, 76 bound states moved by 0.06 eV on average (5% of the binding), and three were lower by 0.2 to 0.9 eV. 126 reactions' tops moved by 0.15 eV (13% of their mean distance from the gas's level): 12 were lower by 0.2 to 1.3 eV, and 14 higher by 0.2 to 1.0. So the fastest rate at 250 °C moved over a hundredfold on 17 of 75 faces. Both searches share their potentials and their rules for sites, and can miss the same path. These are calculated steps on ideal slabs, and no forecast of whether or where a film grows, even where the methods agree. A rule that we built on such steps called 22 of 50 published cases of selective deposition rightly (44%), where always saying “no selectivity” gets 25."], "members": [{"member": "AcOH [acetic acid]", "r²SCAN+rVV10": -0.78, "rev-vdW-DF2": -0.42, "optB88-vdW": -0.66}, {"member": "BuSH [butanethiol]", "r²SCAN+rVV10": -0.38, "rev-vdW-DF2": -0.35, "optB88-vdW": -0.54}, {"member": "aniline", "r²SCAN+rVV10": -0.49, "rev-vdW-DF2": -0.43, "optB88-vdW": -0.65}]}, {"quantity": "the energy of the fastest reaction's top on the full layer, from the reactants, in eV"}, {"quantity": "the whole precursor's adsorption energy on the layer with one molecule missing, in eV", "methods_and_checks": ["Plane-wave PAW DFT on slabs in the DFT code. Learned potentials proposed the structures, r²SCAN+rVV10 converged them, and any other method is a single point on those. Energies have no zero-point terms. Each member has the fastest of its searched reactions, by transition-state theory at 250 °C and 10 Pa, so the sort can change along the series. A product can fall back until its by-product leaves, or until a further step uses it up, which is assumed to take a second. An H atom that splits off an arriving molecule on a metal is assumed not to return. The layer is one packing in a small periodic cell, on an ideal slab, and a missing molecule repeats in every cell. A real layer has a range of gaps, and boundaries and dirt, and can spread aside to make room. A co-reactant can also change it, as by hydrolysing a silane's remaining ligands. So these numbers don't say whether a real film grows. No barrier in a layer has been checked against a measurement. Forty cases on layers were searched again, from another seed and with twice the effort. In r²SCAN+rVV10, 76 bound states moved by 0.06 eV on average (5% of the binding), and three were lower by 0.2 to 0.9 eV. 126 reactions' tops moved by 0.15 eV (13% of their mean distance from the gas's level): 12 were lower by 0.2 to 1.3 eV, and 14 higher by 0.2 to 1.0. So the fastest rate at 250 °C moved over a hundredfold on 17 of 75 faces. Both searches share their potentials and their rules for sites, and can miss the same path. These are calculated steps on ideal slabs, and no forecast of whether or where a film grows, even where the methods agree. A rule that we built on such steps called 22 of 50 published cases of selective deposition rightly (44%), where always saying “no selectivity” gets 25."], "members": [{"member": "AcOH [acetic acid]", "r²SCAN+rVV10": -1.37, "rev-vdW-DF2": -0.97, "optB88-vdW": -1.22}, {"member": "BuSH [butanethiol]", "r²SCAN+rVV10": -0.9, "rev-vdW-DF2": -0.59, "optB88-vdW": -0.95}, {"member": "aniline", "r²SCAN+rVV10": -0.6, "rev-vdW-DF2": -0.51, "optB88-vdW": -0.75}]}, {"quantity": "the energy of the fastest reaction's top on the layer with one molecule missing, from the reactants, in eV"}]}